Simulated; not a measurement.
{"reaction": "Ti(CH3O)Cl3 + CH3OH → Ti(CH3O)2Cl2 + HCl", "what": "Protolysis in the gas: the CH3O of CH3OH takes the place of Cl on Ti, and that leaves with its H.", "about": "One reaction of two uncharged molecules in the gas. The first is a precursor for atomic layer or chemical vapour deposition, a fragment of one or the product of its earlier exchanges, and the other a co-reactant, etchant, by-product or radical that it may meet. Such reactions run where doses overlap, and are only analogues of those on a surface. The reaction was listed by rule, so the same pair may react faster in another way, and its molecules may never have been made. Each is taken as a monomer, though some, such as BH3 and many of Al's, dimerise. Formulas show which atoms are joined, and no multiple bonds.", "method": {"program": "PySCF 2.15.1, in Gaussian basis sets with density fitting. Elements beyond Kr have scalar-relativistic core potentials, and lighter ones no relativity.", "search": "The learned potential OrbMol-v2 searched each molecule's shapes, conformers and spins. It sought the path from random guesses with the bonds half made, and by drawing the free molecules together, and followed each saddle down on both sides. Isomers of one complex are taken to interconvert freely.", "structures": "The lowest few forms of each molecule and the lowest path's saddles were relaxed in ωB97X-D3(BJ), in def2-TZVP with def2-SVP on C and H. So were that path's intermediates, and the reactants' complex and the deepest one where the potential binds them by over 34 kJ/mol, in one whole spin. That functional also gave the harmonic vibrations (by finite differences), the dipoles, the Mayer bond orders and the Hirshfeld charges, whose free atoms are spherical, spin-restricted Hartree–Fock ones.", "energies": "Single points on those structures in def2-TZVPD, with no counterpoise correction. ωB97M-V is the main method, and each molecule has the spin that is lowest in it. Open shells are unrestricted, and so is a singlet saddle, pair's complex or molecule with a partly filled d shell, where ωB97X-D3(BJ) finds that lower. Those states were tested for stability only in that functional, from which the others start. The d⁰ molecules of Cr, Ru and Os were tested too, unless a doubt says otherwise, but are taken as open shells only where all four functionals prefer that by 8 kJ/mol or more, since exact exchange favours it. Other singlet molecules are restricted and untested. r²SCAN has no exact exchange, and usually puts barriers too low. Spin–orbit coupling is left out, but for the levels of free O, OH and halogen atoms, which are from separate first-order PBE0 runs in our DFT code.", "CCSD(T)": "On restricted Hartree–Fock orbitals with a frozen core, in def2-TZVPP, plus MP2's change on going to def2-QZVPP. It isn't extrapolated to a complete basis. Transition metals' outer s and p shells, and the d shells of Ga to Br and In to I, are correlated in these valence bases with no counterpoise correction, which overbinds their saddles and complexes (by up to 26 kJ/mol, or 39%, in a few tests in MP2).", "thermal_terms": "Ideal gases at 1 bar, of rigid rotors with unscaled harmonic vibrations, each in one conformer. The entropy of modes under about 100 cm⁻¹ is damped by Grimme's formula. All the methods share these terms.", "rates": "Transition-state theory from the free reactants over each saddle, with Eckart's tunnelling. That is in series with their meeting, as hard spheres 5 Å across, and with the products' parting, by detailed balance with such a meeting (or for a single product, with its falling apart at kT/h). They're forward rates, in the limit of high pressure, with any complex in a steady state. An error of 10 kJ/mol changes one eightfold at 300 °C. The shared entropies' error can be tenfold too, and isn't in the spread."}, "known_errors": ["Against measurements on small molecules, ωB97M-V missed three of our five marks. Its reaction enthalpies are off by 7 kJ/mol on average (8%) in 27 cases with no transition metal, which passed, and by 20 (24%) in 14 with one, which missed. Its 16 rates of abstraction are off threefold on average, which passed. Its 12 other rates are off twentyfold, and their changes between like cases by 106%, which missed. The worst are its only two of transition metals: Ti(NMe2)4 with NH3 is ten million times too slow, for no known reason, and Fe(CO)4 with H2, which changes spin, 20,000 times too fast. Its 20 activation energies are off by 7 kJ/mol (42%), which missed. In that order CCSD(T), which lacks that Ti case, is off by 6%, 16%, elevenfold, eightfold and 21%. Four more cases have no calculated rate. Nearly all the rates are of silanes and germanes, and none is of Mo, W, Ru, Rh or Ir, nor of an exchange between centres, a silylation, an addition to an oxo or a transfer of O.", "In 47 random cases with a rate, most of them small, a separate search from other random starts gave one over ten times higher in 1 (2%), by 300,000 times, and over ten times lower in 2.", "DFT refines only the potential's lowest saddle for a stage, unless that fails. "], "molecules": {"Ti(CH3O)Cl3": {"spin": "singlet", "reacting_bonds": ["Ti–Cl 2.18 Å, order 1.10"], "dipole_D": 3.96, "symmetry_number": 3}, "CH3OH": {"spin": "singlet", "reacting_bonds": ["H–O 0.96 Å, order 0.98"], "dipole_D": 1.78, "symmetry_number": 1}, "Ti(CH3O)2Cl2": {"spin": "singlet", "reacting_bonds": ["Ti–O 1.74 Å, order 1.09"], "dipole_D": 4.6, "symmetry_number": 1}, "HCl": {"spin": "singlet", "reacting_bonds": ["H–Cl 1.28 Å, order 0.99"], "dipole_D": 1.26, "symmetry_number": 1}}, "reaction_enthalpy_at_298_K_kJ_mol": {"ωB97M-V": -2.8, "PW6B95-D3(BJ)": 2.4, "PBE0-D3(BJ)": 2.8, "r²SCAN-D4": 0.0, "CCSD(T)": -2.1, "range": "5.6 kJ/mol, of values near zero", "signs": "differ"}, "of_which_zero_point_kJ_mol": -10.6, "reaction_entropy_at_298_K_J_mol_K": -9.4, "ωB97M-V_reaction_free_energy_at_1_bar_kJ_mol": {"100 °C": 1.2, "200 °C": 2.9, "300 °C": 4.5, "400 °C": 6.1}, "paths": [{"whole_spin": "singlet", "tries": 160, "path": "The lowest found. A lower one may exist.", "stages": [{"saddle_between": "the reactants' complex and the products' complex, by descents on the potential, whose saddle is like this one", "imaginary_mode_cm-1": "696i", "enthalpy_over_the_free_reactants_at_298_K_kJ_mol": {"ωB97M-V": 17.1, "PW6B95-D3(BJ)": 20.0, "PBE0-D3(BJ)": 12.9, "r²SCAN-D4": 5.2, "CCSD(T)": 16.8, "range": "14.8 kJ/mol, 103% of their mean size", "signs": "agree"}, "of_which_zero_point_kJ_mol": -9.5, "entropy_at_298_K_J_mol_K": -159.7, "parting": ["Ti–Cl 2.82 Å, order 0.39", "H–O 1.29 Å, order 0.31"], "forming": ["Ti–O 1.89 Å, order 0.69", "H–Cl 1.47 Å, order 0.61"], "charge_on_the_first_reactants_atoms_e": -0.07, "structure_Å": "Ti 0.00 0.00 0.00; C 0.06 -1.75 2.52; H 0.97 -2.32 2.74; H -0.76 -2.43 2.23; H -0.24 -1.18 3.42; O 0.31 -0.85 1.47; Cl -2.27 -1.67 -0.11; Cl -1.33 1.71 0.29; Cl 1.93 0.92 -0.52; C 0.47 -1.19 -2.85; H 0.70 -2.26 -2.97; H -0.19 -0.85 -3.66; H 1.41 -0.61 -2.86; O -0.18 -0.98 -1.60; H -1.27 -1.54 -1.19"}], "lowest_complexes_found": [{"what": "the reactants' complex", "enthalpy_over_the_free_reactants_at_298_K_kJ_mol": {"ωB97M-V": -53.6, "PW6B95-D3(BJ)": -49.4, "PBE0-D3(BJ)": -48.4, "r²SCAN-D4": -53.0, "range": "5.2 kJ/mol, 10% of their mean size", "signs": "agree"}, "entropy_at_298_K_J_mol_K": -161.7, "parting": ["Ti–Cl 2.26 Å, order 0.94", "H–O 0.97 Å, order 0.94"], "forming": ["Ti–O 2.22 Å, order 0.32", "H–Cl 2.55 Å, order 0.03"], "charge_on_the_first_reactants_atoms_e": -0.2}]}], "rates": {"°C": [100, 200, 300, 400], "log10_rate_constant_cm3_per_molecule_and_s": {"ωB97M-V": [-17.1, -16.5, -16.0, -15.7], "PW6B95-D3(BJ)": [-17.5, -16.8, -16.3, -15.9], "PBE0-D3(BJ)": [-16.5, -16.0, -15.6, -15.4], "r²SCAN-D4": [-15.4, -15.1, -14.9, -14.8], "CCSD(T)": [-17.0, -16.4, -16.0, -15.7], "range": [2.1, 1.7, 1.4, 1.1]}, "ωB97M-V_log10_chance_per_collision": [-7.7, -7.1, -6.8, -6.5], "ωB97M-V_limited_at_300_°C_by": "a saddle", "ωB97M-V_tunnelling_factor_at_the_highest_saddle": [1.4, 1.2, 1.2, 1.1]}, "run_times": ["search over shapes, conformers and spins, with the learned potential OrbMol-v2, 4 runs (2 to 13 atoms): 10 to 43 s each on 4 vCPUs (AMD EPYC).", "ωB97X-D3(BJ) relaxations and vibrations, and single points in four functionals, in PySCF, 2 runs (9 to 13 atoms): 262 to 691 s each on 8 vCPUs (AMD EPYC, Intel Xeon).", "ωB97X-D3(BJ) relaxations and vibrations, and single points in four functionals, in PySCF, 2 runs (2 to 6 atoms): 8 to 31 s each on 4 vCPUs (AMD EPYC).", "search for a reaction's path, with the learned potential OrbMol-v2, 2 runs (15 atoms): 338 s each on 16 vCPUs (AMD EPYC).", "ωB97X-D3(BJ) saddle search and vibrations, and single points in four functionals, in PySCF (15 atoms): 1,247 s on 8 vCPUs (AMD EPYC).", "ωB97X-D3(BJ) relaxation of a complex, its vibrations, and single points in four functionals, in PySCF (15 atoms): 1,608 s on 8 vCPUs (AMD EPYC).", "CCSD(T) in a triple-zeta basis, and MP2 in that and a quadruple-zeta one, in PySCF (15 atoms): 2,628 s on 32 vCPUs (AMD EPYC).", "CCSD(T) in a triple-zeta basis, and MP2 in that and a quadruple-zeta one, in PySCF, 2 runs (9 to 13 atoms): 741 to 2,996 s each on 16 vCPUs (AMD EPYC).", "CCSD(T) in a triple-zeta basis, and MP2 in that and a quadruple-zeta one, in PySCF, 2 runs (2 to 6 atoms): 4 to 21 s each on 4 vCPUs (AMD EPYC)."]}